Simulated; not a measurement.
{"material": "Pm-3m FeNi₃(110) on R-3m B₆O(01-12)", "family": "metals on semiconductors and insulators", "design": {"substrate": "B6O", "film": "FeNi3", "fit": 1}, "method": "One abrupt interface between two stoichiometric slabs in vacuum, at 0 K, with the film strained to the substrate. Indices are on the axes of each space group's standard setting. Each crystal was relaxed beforehand in r²SCAN+rVV10 in VASP. The learned potential PET-MAD ranked its faces and endings, and with D3 chose the arrangement, and but for magnetic metals and some other magnets set the film's thinning and inner displacements and each slab's far face, which DFT holds as they are. r²SCAN+rVV10 in our DFT code (PAW, 480 eV, dipole correction) relaxed up to 6 Å on each side of the interface, and the same atoms of each slab alone, for up to three pairs of endings. The values are those of the pair with the highest work of separation less the cost of its two cuts, which is the potential's less what the bare slabs gain in DFT. Band edges are those of the unstrained bulk crystals in HSE06, plus any spin–orbit shift from r²SCAN in VASP, lined up by the atoms' potentials in each slab's middle, and followed to the interface along any field there.", "check_against_measurements": {"summary": "The barriers were compared with published measurements on 249 pairs, whatever face was measured and with a pair's two barriers related by its measured gap, and were 0.45 eV off for electrons and 0.53 for holes (root mean square), with the largest misses on wide gaps. Their differences between two substrates under one metal beat predicting none, though for electrons only narrowly without the gaps of over 5 eV, but those between two metals on one substrate didn't: they were 0.44 eV off against 0.38, though 70% of those measured at 0.2 eV or more had the right sign. The works were compared with those of 62 pairs, mostly from liquid drops on ceramics or glass and then raised by 28% (the median by which the solid metals' calculated surface energies exceed their liquids' measured surface tensions), and were 0.76 J/m² too high on average, most of all on nitrides, SiC and diamond, and their differences were worse than predicting none (1.04 against 0.54 J/m²). The dipole is unchecked. Where two metals' barriers were calculated to differ by 0.65 eV or more, the measured difference was typically a third of that, so a ranking of metals is the calculation's, and may not hold in real contacts. The 25 electron barriers that were calculated at 0.6 eV or less, with 1.5 eV or more for holes, were 0.5 eV too low on average. About a fifth of the library was added after this comparison: most of its magnets, ordered alloys and semimetals, every crystal of over 24 atoms, and those with Pr, Nd or a noble gas. Eleven electron barriers with those metals, seven of them Cr's, were then 0.77 eV off, or 0.43 without Cr on BN, which was 2.2 eV too low. Three more were stopped unfinished.", "properties": {"electron barrier": {"bar": "missed, with an error in a change of substrate of 0.63 eV, against a bar of 0.40 and 1.31 for predicting no change", "least_change_taken_as_resolved": "0.65 eV"}, "hole barrier": {"bar": "missed, with an error in a change of substrate of 0.80 eV, against a bar of 0.40 and 1.71 for predicting no change", "least_change_taken_as_resolved": "0.8 eV"}}, "failed": {"a barrier's change between two metals on one substrate": "an error of 0.44 eV, against a bar of 0.40 and 0.38 for predicting no change", "work of separation": "an error in a change of 1.04 J/m², against a bar of 0.45 and 0.54 for predicting no change"}}, "known_limit": "Against measurements of liquid metals on crystals with a gap, this method's works of separation did worse than predicting no change. They are those of ideal, clean faces, and can be many times the measured ones, above all on diamond, SiC and nitrides.", "warnings": ["Nothing tests how far the two crystals would react in time, or whether this interface could be grown. Other faces, endings or oxygen contents can give very different values."], "substrate": {"formula": "B6O", "space_group": "R-3m", "lattice_lengths_A": [5.373, 5.373, 12.259], "face": "(01-12)", "cells_in_the_ending": 1, "outer_planes_before_relaxing": "B₃, O at 0.6 Å, B₂ at 1.0 Å, B₂ at 1.5 Å", "on_the_relaxed_bare_face": "each element's outermost atom lies at a depth of 0.0 Å for B and 0.5 Å for O", "hse06_gap_eV": 2.8, "r2scan_rvv10_gap_without_spin_orbit_coupling_eV": 2.11, "spin_orbit_coupling_included": false, "bare_ionisation_energy_eV": 6.37, "bare_electron_affinity_eV": 3.56}, "film": {"formula": "FeNi3", "space_group": "Pm-3m", "lattice_lengths_A": [3.505, 3.505, 3.505], "face": "(110)", "cells_in_the_ending": 1, "outer_planes_before_relaxing": "Ni₂, FeNi at 1.2 Å, Ni₂ at 2.5 Å", "on_the_relaxed_bare_face": "each element's outermost atom lies at a depth of 0.0 Å for Ni and 1.1 Å for Fe", "note": "The lattice lengths are the unstrained crystal's, and the bare levels the strained film's.", "bare_work_function_eV": 4.28}, "fit": "3 cells of FeNi₃(110) on 2 of B₆O(01-12), with [1-10] along [01-1-1], in 55.1 Å² and 200 atoms; the film is strained by +3.5% and +2.2% in the plane and −3.1% along its normal", "values": {"electron_barrier_eV": 1.13, "hole_barrier_eV": 1.67, "work_of_separation_J_per_m2": 3.37, "shortest_distance_across_A": 1.85, "interface_dipole_eV": -0.41}, "standard_errors": {}, "definitions": {"electron_barrier_eV": "The substrate's conduction edge less the Fermi level.", "hole_barrier_eV": "The Fermi level less the substrate's valence edge.", "work_of_separation_J_per_m2": "The energy to part the interface into two relaxed slabs, with the film still strained.", "shortest_distance_across_A": "The shortest distance between an atom of the substrate and one of the film.", "interface_dipole_eV": "How far joining raises the film's levels against the substrate's, from where a common vacuum level puts them."}, "search": ["the learned potential PET-MAD, with D3's dispersion, relaxed 32 placings of 2 pairs of endings, and has a work of separation of 3.87 J/m² for this one", "B₆O ends, before relaxing and in one cell of its face, in B₃, O at 0.6 Å, B₂ at 1.0 Å, B₂ at 1.5 Å", "FeNi₃ ends, before relaxing and in one cell of its face, in Ni₂, FeNi at 1.2 Å, Ni₂ at 2.5 Å", "the potential has no spin, and was given Cr in place of Fe", "in the search, ferromagnetic FeNi₃ kept its bulk's structure throughout"], "other_endings": ["in the same DFT with FeNi₃ ending in FeNi, Ni₂ at 1.2 Å, FeNi at 2.5 Å, which ranks 0.23 J/m² behind: electron barrier 1.01 eV, hole barrier 1.79 eV, dipole −0.49 eV and work of separation 3.09 J/m², with a bare work function of 4.09 eV for FeNi₃ and Fe–B nearest across (its joined cell's furthest atom, of Ni, moved 0.42 Å)"], "bonding": "shortest distance across 1.85 Å (Ni–B, the film's atom first); contacts within 1.17 times their covalent radii and 0.7 Å of both atoms' shortest: Ni–B 27.2 per nm² at 1.85–2.25 Å, Ni–O 3.6 per nm² at 2.14 Å, Fe–B 3.6 per nm² at 2.48 Å", "structure": {"cell_A": [[5.13, 0.0, 0.0], [0.0, 10.745, 0.0], [0.0, 0.0, 43.2]], "symbols": "B B B O B B B B B B O B B B B B B O B B B B B B O B B B B B B O B B B B B B O B B B B B B O B B B B B B O B B B B B B O B B B B B B O B B B B B B O B B B B B B O B B B B B B O B B B B B B O B B B B B B O B B B B B B O B B B B B B O B B B B B B O B B B B B B O B B B B B B O B B B Fe Ni Ni Ni Fe Ni Ni Ni Fe Ni Ni Ni Fe Ni Ni Ni Fe Ni Ni Ni Fe Ni Ni Ni Fe Ni Ni Ni Fe Ni Ni Ni Fe Ni Ni Ni Fe Ni Ni Ni Fe Ni Ni Ni Fe Ni Ni Ni Fe Ni Ni Ni Fe Ni Ni Ni Fe Ni Ni Ni", "substrate_atoms": 140, "positions_from_the_learned_potential_A": [[0.87, 2.69, 6.85], [2.25, 1.88, 7.12], [2.25, 3.5, 7.12], [0.12, 0.0, 7.43], [0.74, 1.2, 7.78], [0.74, 4.17, 7.78], [3.31, 2.69, 8.22], [4.96, 2.69, 8.25], [2.32, 4.12, 8.72], [2.32, 1.25, 8.72], [2.94, 0.0, 9.17], [0.78, 3.56, 9.48], [0.78, 1.81, 9.48], [2.29, 2.69, 9.73], [3.66, 0.0, 10.46], [0.05, 4.48, 10.7], [0.05, 0.9, 10.69], [3.0, 2.69, 11.05], [3.64, 3.96, 11.49], [3.64, 1.41, 11.49], [0.98, 0.0, 11.92], [2.67, 0.0, 11.96], [0.01, 1.41, 12.39], [0.01, 3.96, 12.39], [0.63, 2.69, 12.84], [3.6, 0.89, 13.18], [3.6, 4.48, 13.18], [5.11, 0.0, 13.43], [1.34, 2.69, 14.15], [2.86, 1.8, 14.4], [2.86, 3.58, 14.4], [0.69, 0.0, 14.74], [1.32, 1.27, 15.19], [1.32, 4.1, 15.19], [3.79, 2.69, 15.63], [0.35, 2.69, 15.66], [2.82, 4.1, 16.1], [2.82, 1.27, 16.1], [3.44, 0.0, 16.55], [1.28, 3.58, 16.89], [1.28, 1.8, 16.89], [2.8, 2.69, 17.14], [4.15, 0.0, 17.86], [0.54, 4.48, 18.11], [0.54, 0.89, 18.11], [3.51, 2.69, 18.45], [4.13, 3.96, 18.9], [4.13, 1.41, 18.9], [1.47, 0.0, 19.34], [3.16, 0.0, 19.37], [0.5, 1.41, 19.81], [0.5, 3.96, 19.81], [1.09, 2.69, 20.31], [4.07, 0.87, 20.58], [4.07, 4.5, 20.58], [0.48, 0.01, 20.85], [1.83, 2.69, 21.59], [3.29, 1.79, 21.75], [3.29, 3.58, 21.75], [1.22, 0.01, 22.15], [1.83, 1.27, 22.69], [1.83, 4.11, 22.69], [4.33, 2.69, 22.72], [0.87, 2.69, 23.22], [3.44, 4.11, 23.55], [3.44, 1.26, 23.54], [4.07, 10.74, 23.75], [1.83, 3.8, 24.45], [1.83, 1.57, 24.45], [4.42, 2.68, 24.24], [0.87, 8.06, 6.85], [2.25, 7.25, 7.12], [2.25, 8.87, 7.12], [0.12, 5.37, 7.43], [0.74, 6.57, 7.78], [0.74, 9.55, 7.78], [3.31, 8.06, 8.22], [4.96, 8.06, 8.25], [2.32, 9.5, 8.72], [2.32, 6.62, 8.72], [2.94, 5.37, 9.17], [0.78, 8.94, 9.48], [0.78, 7.18, 9.48], [2.29, 8.06, 9.73], [3.66, 5.37, 10.46], [0.05, 9.85, 10.7], [0.05, 6.27, 10.69], [3.0, 8.06, 11.05], [3.64, 9.33, 11.49], [3.64, 6.78, 11.49], [0.98, 5.37, 11.92], [2.67, 5.37, 11.96], [0.01, 6.78, 12.39], [0.01, 9.33, 12.39], [0.63, 8.06, 12.84], [3.6, 6.26, 13.18], [3.6, 9.86, 13.18], [5.11, 5.37, 13.43], [1.34, 8.06, 14.15], [2.86, 7.17, 14.4], [2.86, 8.95, 14.4], [0.69, 5.37, 14.74], [1.32, 6.65, 15.19], [1.32, 9.47, 15.19], [3.79, 8.06, 15.63], [0.35, 8.06, 15.66], [2.82, 9.47, 16.1], [2.82, 6.65, 16.1], [3.44, 5.37, 16.55], [1.28, 8.95, 16.89], [1.28, 7.17, 16.89], [2.8, 8.06, 17.14], [4.15, 5.37, 17.86], [0.54, 9.86, 18.11], [0.54, 6.26, 18.11], [3.51, 8.06, 18.45], [4.13, 9.33, 18.9], [4.13, 6.78, 18.9], [1.47, 5.37, 19.34], [3.16, 5.37, 19.37], [0.5, 6.78, 19.81], [0.5, 9.33, 19.81], [1.13, 8.06, 20.24], [4.1, 6.27, 20.58], [4.1, 9.85, 20.58], [0.48, 5.37, 20.85], [1.84, 8.06, 21.54], [3.36, 7.19, 21.77], [3.36, 8.93, 21.77], [1.22, 5.36, 22.15], [1.84, 6.64, 22.57], [1.83, 9.47, 22.57], [4.31, 8.06, 23.0], [0.86, 8.06, 23.05], [3.4, 9.5, 23.42], [3.4, 6.61, 23.42], [4.07, 5.38, 23.75], [1.83, 8.93, 24.26], [1.83, 7.19, 24.26], [3.4, 8.06, 24.55], [1.86, 4.48, 36.35], [4.43, 4.48, 36.35], [3.14, 6.27, 35.15], [0.58, 6.27, 35.15], [4.43, 4.48, 33.95], [1.86, 4.48, 33.95], [0.58, 6.27, 32.75], [3.14, 6.27, 32.75], [1.86, 4.48, 31.55], [4.43, 4.48, 31.55], [3.14, 6.27, 30.35], [0.58, 6.27, 30.35], [4.43, 4.48, 29.15], [1.86, 4.48, 29.15], [0.58, 6.27, 27.95], [3.14, 6.27, 27.95], [1.86, 4.48, 26.75], [4.43, 4.48, 26.75], [3.14, 6.27, 25.54], [0.58, 6.27, 25.54], [1.86, 8.06, 36.35], [4.43, 8.06, 36.35], [3.14, 9.85, 35.15], [0.58, 9.85, 35.15], [4.43, 8.06, 33.95], [1.86, 8.06, 33.95], [0.58, 9.85, 32.75], [3.14, 9.85, 32.75], [1.86, 8.06, 31.55], [4.43, 8.06, 31.55], [3.14, 9.85, 30.35], [0.58, 9.85, 30.35], [4.43, 8.06, 29.15], [1.86, 8.06, 29.15], [0.58, 9.85, 27.95], [3.14, 9.85, 27.95], [1.86, 8.06, 26.75], [4.43, 8.06, 26.75], [3.14, 9.85, 25.54], [0.58, 9.85, 25.54], [1.86, 0.9, 36.35], [4.43, 0.9, 36.35], [3.14, 2.69, 35.15], [0.58, 2.69, 35.15], [4.43, 0.9, 33.95], [1.86, 0.9, 33.95], [0.58, 2.69, 32.75], [3.14, 2.69, 32.75], [1.86, 0.9, 31.55], [4.43, 0.9, 31.55], [3.14, 2.69, 30.35], [0.58, 2.69, 30.35], [4.43, 0.9, 29.15], [1.86, 0.9, 29.15], [0.58, 2.69, 27.95], [3.14, 2.69, 27.95], [1.86, 0.9, 26.75], [4.43, 0.9, 26.75], [3.14, 2.69, 25.54], [0.58, 2.69, 25.54]], "relaxed_positions_A": [[0.87, 2.69, 6.85], [2.25, 1.88, 7.12], [2.25, 3.5, 7.12], [0.12, 0.0, 7.43], [0.74, 1.2, 7.78], [0.74, 4.17, 7.78], [3.31, 2.69, 8.22], [4.96, 2.69, 8.25], [2.32, 4.12, 8.72], [2.32, 1.25, 8.72], [2.94, 0.0, 9.17], [0.78, 3.56, 9.48], [0.78, 1.81, 9.48], [2.29, 2.69, 9.73], [3.66, 0.0, 10.46], [0.05, 4.48, 10.7], [0.05, 0.9, 10.69], [3.0, 2.69, 11.05], [3.64, 3.96, 11.49], [3.64, 1.41, 11.49], [0.98, 0.0, 11.92], [2.67, 0.0, 11.96], [0.01, 1.41, 12.39], [0.01, 3.96, 12.39], [0.63, 2.69, 12.84], [3.6, 0.89, 13.18], [3.6, 4.48, 13.18], [5.11, 0.0, 13.43], [1.34, 2.69, 14.15], [2.86, 1.8, 14.4], [2.86, 3.58, 14.4], [0.69, 0.0, 14.74], [1.32, 1.27, 15.19], [1.32, 4.1, 15.19], [3.79, 2.69, 15.63], [0.35, 2.69, 15.66], [2.82, 4.1, 16.1], [2.82, 1.27, 16.1], [3.44, 0.0, 16.55], [1.28, 3.58, 16.89], [1.28, 1.8, 16.89], [2.8, 2.69, 17.14], [4.15, 0.0, 17.86], [0.54, 4.48, 18.11], [0.54, 0.89, 18.11], [3.51, 2.69, 18.45], [4.13, 3.96, 18.9], [4.13, 1.41, 18.9], [1.47, 0.0, 19.34], [3.16, 0.0, 19.37], [0.5, 1.41, 19.81], [0.5, 3.96, 19.81], [1.12, 2.69, 20.28], [4.1, 0.88, 20.58], [4.1, 4.49, 20.58], [0.49, 0.0, 20.85], [1.87, 2.69, 21.57], [3.39, 1.8, 21.78], [3.39, 3.58, 21.78], [1.22, 0.0, 22.14], [1.87, 1.26, 22.62], [1.87, 4.12, 22.62], [4.38, 2.69, 22.96], [0.93, 2.69, 23.1], [3.43, 4.15, 23.45], [3.43, 1.23, 23.45], [4.02, 10.72, 23.86], [1.95, 3.56, 24.31], [1.95, 1.81, 24.31], [3.52, 2.69, 24.4], [0.87, 8.06, 6.85], [2.25, 7.25, 7.12], [2.25, 8.87, 7.12], [0.12, 5.37, 7.43], [0.74, 6.57, 7.78], [0.74, 9.55, 7.78], [3.31, 8.06, 8.22], [4.96, 8.06, 8.25], [2.32, 9.5, 8.72], [2.32, 6.62, 8.72], [2.94, 5.37, 9.17], [0.78, 8.94, 9.48], [0.78, 7.18, 9.48], [2.29, 8.06, 9.73], [3.66, 5.37, 10.46], [0.05, 9.85, 10.7], [0.05, 6.27, 10.69], [3.0, 8.06, 11.05], [3.64, 9.33, 11.49], [3.64, 6.78, 11.49], [0.98, 5.37, 11.92], [2.67, 5.37, 11.96], [0.01, 6.78, 12.39], [0.01, 9.33, 12.39], [0.63, 8.06, 12.84], [3.6, 6.26, 13.18], [3.6, 9.86, 13.18], [5.11, 5.37, 13.43], [1.34, 8.06, 14.15], [2.86, 7.17, 14.4], [2.86, 8.95, 14.4], [0.69, 5.37, 14.74], [1.32, 6.65, 15.19], [1.32, 9.47, 15.19], [3.79, 8.06, 15.63], [0.35, 8.06, 15.66], [2.82, 9.47, 16.1], [2.82, 6.65, 16.1], [3.44, 5.37, 16.55], [1.28, 8.95, 16.89], [1.28, 7.17, 16.89], [2.8, 8.06, 17.14], [4.15, 5.37, 17.86], [0.54, 9.86, 18.11], [0.54, 6.26, 18.11], [3.51, 8.06, 18.45], [4.13, 9.33, 18.9], [4.13, 6.78, 18.9], [1.47, 5.37, 19.34], [3.16, 5.37, 19.37], [0.5, 6.78, 19.81], [0.5, 9.33, 19.81], [1.13, 8.06, 20.26], [4.1, 6.26, 20.59], [4.1, 9.86, 20.59], [0.49, 5.37, 20.85], [1.84, 8.06, 21.56], [3.37, 7.18, 21.79], [3.37, 8.93, 21.79], [1.22, 5.37, 22.14], [1.84, 6.64, 22.59], [1.84, 9.47, 22.59], [4.31, 8.06, 23.02], [0.86, 8.06, 23.07], [3.39, 9.49, 23.46], [3.39, 6.62, 23.46], [4.02, 5.39, 23.86], [1.82, 8.94, 24.29], [1.82, 7.18, 24.29], [3.39, 8.06, 24.61], [1.83, 4.48, 36.49], [4.39, 4.48, 36.49], [3.11, 6.27, 35.29], [0.54, 6.27, 35.29], [4.39, 4.48, 34.09], [1.83, 4.48, 34.09], [0.54, 6.27, 32.89], [3.11, 6.27, 32.89], [1.83, 4.48, 31.69], [4.39, 4.48, 31.69], [3.11, 6.28, 30.45], [0.54, 6.3, 30.44], [4.42, 4.51, 29.26], [1.83, 4.51, 29.24], [0.49, 6.34, 27.97], [3.07, 6.3, 28.01], [1.66, 4.57, 26.78], [4.3, 4.45, 26.91], [3.12, 6.16, 25.65], [0.5, 6.15, 25.53], [1.83, 8.06, 36.49], [4.39, 8.06, 36.49], [3.11, 9.85, 35.29], [0.54, 9.85, 35.29], [4.39, 8.06, 34.09], [1.83, 8.06, 34.09], [0.54, 9.85, 32.89], [3.11, 9.85, 32.89], [1.83, 8.06, 31.69], [4.39, 8.06, 31.69], [3.11, 9.84, 30.45], [0.54, 9.82, 30.44], [4.36, 8.06, 29.2], [1.8, 8.06, 29.19], [0.49, 9.78, 27.97], [3.07, 9.82, 28.01], [1.77, 8.06, 26.61], [4.36, 8.06, 26.63], [3.12, 9.96, 25.65], [0.5, 9.97, 25.53], [1.83, 0.9, 36.49], [4.39, 0.9, 36.49], [3.11, 2.69, 35.29], [0.54, 2.69, 35.29], [4.39, 0.9, 34.09], [1.83, 0.9, 34.09], [0.54, 2.69, 32.89], [3.11, 2.69, 32.89], [1.83, 0.9, 31.69], [4.39, 0.9, 31.69], [3.11, 2.69, 30.53], [0.54, 2.69, 30.44], [4.42, 0.86, 29.26], [1.83, 0.87, 29.24], [0.59, 2.69, 27.98], [3.18, 2.69, 28.25], [1.66, 0.81, 26.78], [4.3, 0.92, 26.91], [2.76, 2.69, 26.08], [0.32, 2.69, 25.53]], "largest_force_eV_per_A": 0.038}, "run_times": ["structure search with the learned potential PET-MAD and D3 (200 atoms): 507 s on 16 vCPUs (Intel Xeon).", "r²SCAN+rVV10 potentials and edges of a bulk crystal in our DFT code (14 atoms): 4 s on 16 vCPUs (AMD EPYC).", "HSE06 band edges of a bulk crystal in our DFT code (14 atoms): 8 s on 16 vCPUs (Intel Xeon).", "r²SCAN+rVV10 relaxation of a slab in our DFT code, 5 runs (60 to 200 atoms): 96 to 3,501 s each on 16 vCPUs (AMD EPYC).", "r²SCAN+rVV10 single point of a slab in our DFT code, 2 runs (200 atoms): 439 to 1,059 s each on 60 vCPUs (AMD EPYC, Intel Xeon).", "r²SCAN+rVV10 single point of a slab in our DFT code, 3 runs (60 to 140 atoms): 74 to 168 s each on 16 vCPUs (AMD EPYC)."]}